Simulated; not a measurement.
{"formula": "Ca4GeAs", "space_group": "P4/mmm", "property": "orbital make-up of the electronic states", "method": {"name": "r²SCAN, with Löwdin's projections of the states", "program": "our DFT code", "known_error": "In our tests on 61 crystals, our DFT code and VASP agreed within 0.05 eV on a centre and 1 point on a share nine times in ten, but another choice of orbitals often changes a share by 10 to 60% of itself, and typically moves a centre by 0.1 eV, or by 0.3 for an early metal's d and 0.7 for a metal's p."}, "notes": ["Our DFT code projects the states on free atoms' orbitals, made orthogonal by Löwdin's method, and our own script averages over energy, so counts and shares are approximate.", "A shell's centre is the mean energy of the middle 80% of its filled states, over all its element's atoms, and its marks are the means around their 10% and 90% points. Its count includes its share of the bonds, so a formally empty shell has one too.", "Energies are from the Fermi level, and states are counted down to −17 eV. A shell may have gaps between its marks, so its centre is a mean and needn't be a level. Weight in a distant band can pull a mark far out, and the centre too.", "Densities of states are of both spins, and are converged to about 5%, except beside narrow peaks and in dips. Those at the Fermi level are averaged over about 0.1 eV, so beside a steep edge they take in its tail.", "The rest of the states lies in shells that aren't named, such as most elements' outer s, or in no orbital, as between the atoms. Most metals' empty p shells aren't projected on, so their neighbours' counts and shares take in part of that weight.", "The empty d shell of Ca is projected on for the shares, and not for the counts.", "The d shell of Ca is wide enough to take in part of the neighbours' states, so its weight at the Fermi level can be too high."], "values": {"filled_shells": {"Ge 4s": {"electrons_per_atom": 1.7, "centre_eV": -8.26, "lower_mark_eV": -8.4, "upper_mark_eV": -7.5}, "Ge 4p": {"electrons_per_atom": 4.5, "centre_eV": -1.86, "lower_mark_eV": -2.8, "upper_mark_eV": -1.5}, "As 4s": {"electrons_per_atom": 1.8, "centre_eV": -11.17, "lower_mark_eV": -11.3, "upper_mark_eV": -10.7}, "As 4p": {"electrons_per_atom": 5.0, "centre_eV": -3.16, "lower_mark_eV": -3.7, "upper_mark_eV": -2.1}}, "states_at_the_fermi_level_per_eV_per_atom": 0.43, "mean_states_per_eV_per_atom_in_ranges_from_the_fermi_level": {"−1.5 to 0 eV": 0.2, "−0.3 to 0 eV": 0.39, "0 to 0.3 eV": 0.43, "0 to 1.5 eV": 0.58}, "shares_at_the_fermi_level_percent": {"Ca 3d": 82, "Ge 4p": 3, "As 4p": 1, "the rest": 14}, "states_at_the_fermi_level_per_eV_per_atom_of_its_element": {"Ca 3d": 0.53, "Ge 4s": 0.01, "Ge 4p": 0.072, "As 4s": 0.006, "As 4p": 0.029}}, "structure": {"cell": {"a": 5.001, "c": 7.056}, "sites": [["Ca", "4i", 0, 0.5, 0.2478], ["Ge", "1a", 0, 0, 0], ["As", "1d", 0.5, 0.5, 0.5]], "relaxed_in": "r²SCAN", "starting_structure": "a guess, made by putting other elements into a known structure and scaling its cell"}, "ground_state": {"method": "r²SCAN", "program": "our DFT code", "energy_above_hull_meV_per_atom": 21, "magnetic_order": "none"}, "notes_on_the_results": {"notes": ["Within 1.5 eV of the Fermi level the density of states, per eV and atom and averaged over about 0.1 eV, is highest (1.13) at the upper end of that range. Unaveraged, it is under 0.002, as in a gap or a very light band, from about −1.24 to −0.74 eV."]}, "run_times": {"this_property": ["Our DFT code, r²SCAN single point with density of states, 4 runs (6 atoms, 1,690-point k-mesh for the density of states, spin-polarised): from 21 s (245 k-points) to 39 s (968 k-points) on 16 vCPUs (AMD EPYC), summing to 2.1 min.", "Of these, the runs added for the analysis of the shells (methods run: r²SCAN) used 18 vCPU-minutes.", "Of these, the runs added for the analysis of the Fermi level (methods run: r²SCAN) used 16 vCPU-minutes.", "A calculation may also rest on runs that weren't added for it."]}}